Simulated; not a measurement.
{"formula": "La5As4Se", "space_group": "C2/m", "property": "plasma frequency and Fermi velocity", "method": {"name": "r²SCAN+rVV10", "program": "The DFT code and BoltzTraP2 26.3.1", "known_error": "In our tests on 28 metals, its plasma frequencies missed the measured ones by 13% in the median and were mostly too high, most of all in the magnets Fe and FeSn, at 1.7 and 2.6 times the measured."}, "notes": ["BoltzTraP2 interpolated the bands from 1528 irreducible k-points. The sums over the Fermi surface are at 300 K, without spin–orbit coupling. The plasma frequency is Drude's, unscreened. All electrons are taken to have one mean free path λ, which isn't calculated. Correlations that make electrons heavier are left out."], "values": {"plasma_frequency_eV": 2.99, "rms_fermi_velocity_1e5_m_per_s": 6.57, "resistivity_times_mean_free_path_1e-16_ohm_m2": 36.7, "lowest_plasma_frequency_eV": 2.8, "highest_plasma_frequency_eV": 3.13, "resistivity_times_mean_free_path_along_best_axis_1e-16_ohm_m2": 33.9, "resistivity_times_mean_free_path_along_worst_axis_1e-16_ohm_m2": 41.5}, "structure": {"cell": {"a": 14.439, "b": 4.354, "c": 10.659, "beta": 119.51}, "sites": [["La", "2a", 0, 0, 0], ["La", "4i", 0.2023, 0, 0.8042], ["La", "4i", 0.3976, 0, 0.6033], ["As", "4i", 0.2012, 0, 0.3016], ["As", "4i", 0.4008, 0, 0.1025], ["Se", "2c", 0, 0, 0.5]], "relaxed_in": "r²SCAN+rVV10", "starting_structure": "a guess, made by putting other elements into another crystal's structure, and relaxing or resizing it with learned potentials"}, "ground_state": {"method": "r²SCAN+rVV10", "program": "dft", "energy_above_hull_meV_per_atom": 1, "magnetic_order": "none"}, "notes_on_the_results": {"notes": ["The plasma frequency is 3.13 eV along b, 3.03 at 18° from a and 2.80 at 18° from the normal to the ab plane, with a root mean square of 2.99. On their own k-mesh, these sums have 0.23 states per eV and atom at the Fermi level.", "The resistivity times λ is 33.9 × 10⁻¹⁶ Ω m² along b, 35.5 at 10° from a and 41.5 at 10° from the normal to the ab plane, with a harmonic mean of 36.7."]}, "run_times": {"this_property": ["r²SCAN+rVV10 single point with band energies, 7 runs (10 atoms, 144 k-points): from 13 s (bands at 85 k-points) to 68 s (bands at 1,528 k-points) on 16 vCPUs (AMD EPYC), summing to 4.1 min.", "BoltzTraP2, band interpolation and Boltzmann transport, 4 runs (10 atoms, 3 bands): from 4 s (85 irreducible k-points) to 11 s (1,528 irreducible k-points) on 4 vCPUs (AMD EPYC), summing to 24 s.", "Together these used 67 vCPU-minutes."]}}